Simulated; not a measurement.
{"series": "V in place of Al at the dislocations of Al", "what_changes": "the dislocation", "about": "These values are gathered from the members' own records, and the series may have further members that aren't given here. A pair of members is compared in the methods that have both. The methods disagree on it if two put it in opposite orders, each by more than any stated margin, and it's otherwise too close to tell if one is within that margin. Signs are counted likewise. A percentage is null where the mean size is within the margin. Agreement between methods doesn't show that they're right.", "quantities": [{"quantity": "the binding energy at the best place found, in eV (positive for attraction)", "methods_and_checks": ["Plane-wave PAW DFT, on periodic arrays of dislocations 1 to 4 nm apart. PBEsol relaxed the structures, or RPBE those of Fe, Co and Ni, and the other methods are single points. This kind of calculation narrowly missed its check against measurements. r²SCAN gave 9 of 13 bindings within a factor of 1.5 (median error 18%), while H in Al, N in Fe, O in Ta and Ag in Al were 36 to 70% too weak. Differences between like cases had 13 of 16 signs right, but a median error of 53%, where 50% was allowed. That covers only the hosts Al, Fe, Ni, Cu, Ag, Ta and W."], "members": [{"member": "1/2⟨110⟩ 60° dislocation", "PBEsol": 0.03, "r²SCAN": 0.02, "RPBE": 0.03}, {"member": "1/2⟨110⟩ edge dislocation", "note": "Its record lists doubts.", "PBEsol": 0.01, "r²SCAN": -0.01, "RPBE": 0.0}], "agreement": {"margin": 0.03, "all methods": {"on_each_member's_sign": {"agree": 0, "disagree": 0, "too_close_to_tell": 2}, "on_each_pair's_order": {"agree": 0, "disagree": 0, "too_close_to_tell": 1}}, "r²SCAN against PBEsol": {"on_each_member's_sign": {"agree": 0, "disagree": 0, "too_close_to_tell": 2}, "on_each_pair's_order": {"agree": 0, "disagree": 0, "too_close_to_tell": 1}, "mean_difference": -0.015, "mean_absolute_difference_as_percent_of_the_mean_size": null, "mean_absolute_difference_in_changes_between_members_as_percent_of_their_mean_size": null}, "RPBE against PBEsol": {"on_each_member's_sign": {"agree": 0, "disagree": 0, "too_close_to_tell": 2}, "on_each_pair's_order": {"agree": 0, "disagree": 0, "too_close_to_tell": 1}, "mean_difference": -0.005, "mean_absolute_difference_as_percent_of_the_mean_size": null, "mean_absolute_difference_in_changes_between_members_as_percent_of_their_mean_size": null}}}]}